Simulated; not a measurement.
{"material": "R-3m HgIn(11-20) on F-43m HoNiSb(110)", "family": "metals on semiconductors and insulators", "design": {"substrate": "HoNiSb", "film": "HgIn", "fit": 1}, "method": "One abrupt interface between two stoichiometric slabs in vacuum, at 0 K, with the film strained to the substrate. Indices are on the axes of each space group's standard setting. Each crystal was relaxed beforehand in r²SCAN+rVV10 in VASP. The learned potential PET-MAD ranked its faces and endings, and with D3 chose the arrangement, and but for magnetic metals and some other magnets set the film's thinning and inner displacements and each slab's far face, which DFT holds as they are. r²SCAN+rVV10 in our DFT code (PAW, 480 eV, dipole correction) relaxed up to 6 Å on each side of the interface, and the same atoms of each slab alone, for up to three pairs of endings. The values are those of the pair with the highest work of separation less the cost of its two cuts, which is the potential's less what the bare slabs gain in DFT. Band edges are those of the unstrained bulk crystals in HSE06, plus any spin–orbit shift from r²SCAN in VASP, lined up by the atoms' potentials in each slab's middle, and followed to the interface along any field there.", "check_against_measurements": {"summary": "The barriers were compared with published measurements on 249 pairs, whatever face was measured and with a pair's two barriers related by its measured gap, and were 0.45 eV off for electrons and 0.53 for holes (root mean square), with the largest misses on wide gaps. Their differences between two substrates under one metal beat predicting none, though for electrons only narrowly without the gaps of over 5 eV, but those between two metals on one substrate didn't: they were 0.44 eV off against 0.38, though 70% of those measured at 0.2 eV or more had the right sign. The works were compared with those of 62 pairs, mostly from liquid drops on ceramics or glass and then raised by 28% (the median by which the solid metals' calculated surface energies exceed their liquids' measured surface tensions), and were 0.76 J/m² too high on average, most of all on nitrides, SiC and diamond, and their differences were worse than predicting none (1.04 against 0.54 J/m²). The dipole is unchecked. Where two metals' barriers were calculated to differ by 0.65 eV or more, the measured difference was typically a third of that, so a ranking of metals is the calculation's, and may not hold in real contacts. The 25 electron barriers that were calculated at 0.6 eV or less, with 1.5 eV or more for holes, were 0.5 eV too low on average. About a fifth of the library was added after this comparison: most of its magnets, ordered alloys and semimetals, every crystal of over 24 atoms, and those with Pr, Nd or a noble gas. Eleven electron barriers with those metals, seven of them Cr's, were then 0.77 eV off, or 0.43 without Cr on BN, which was 2.2 eV too low. Three more were stopped unfinished.", "properties": {"electron barrier": {"bar": "missed, with an error in a change of substrate of 0.63 eV, against a bar of 0.40 and 1.31 for predicting no change", "least_change_taken_as_resolved": "0.65 eV"}, "hole barrier": {"bar": "missed, with an error in a change of substrate of 0.80 eV, against a bar of 0.40 and 1.71 for predicting no change", "least_change_taken_as_resolved": "0.8 eV"}}, "failed": {"a barrier's change between two metals on one substrate": "an error of 0.44 eV, against a bar of 0.40 and 0.38 for predicting no change", "work of separation": "an error in a change of 1.04 J/m², against a bar of 0.45 and 0.54 for predicting no change"}}, "known_limit": "Against measurements of liquid metals on crystals with a gap, this method's works of separation did worse than predicting no change. They are those of ideal, clean faces, and can be many times the measured ones, above all on diamond, SiC and nitrides. Where our DFT code holds a lanthanide's 4f shell in the core, it uses pslibrary's PAW files with an added f projector. That projector was set by agreement with VASP, so a repeat in VASP isn't wholly independent.", "warnings": ["The 4f electrons of Ho are held in the core, as for a trivalent atom, by pslibrary's PAW files with an added f projector that was set by agreement with VASP.", "Nothing tests how far the two crystals would react in time, or whether this interface could be grown. Other faces, endings or oxygen contents can give very different values."], "caution": "Some of these results are doubtful; see the notes after them.", "substrate": {"formula": "HoNiSb", "space_group": "F-43m", "lattice_lengths_A": [6.273, 6.273, 6.273], "face": "(110)", "cells_in_the_ending": 1, "outer_planes_before_relaxing": "HoNiSb, HoNiSb at 2.2 Å", "on_the_relaxed_bare_face": "each element's outermost atom lies at a depth of 0.0 Å for Sb, 0.1 Å for Ho and 0.3 Å for Ni", "hse06_gap_eV": 0.41, "r2scan_rvv10_gap_without_spin_orbit_coupling_eV": 0.39, "spin_orbit_coupling_included": true, "bare_ionisation_energy_eV": 3.88, "bare_electron_affinity_eV": 3.47}, "film": {"formula": "HgIn", "space_group": "R-3m", "lattice_lengths_A": [3.67, 3.67, 12.975], "face": "(11-20)", "cells_in_the_ending": 1, "outer_planes_before_relaxing": "HgIn, HgIn at 1.8 Å", "on_the_relaxed_bare_face": "each element's outermost atom lies at a depth of 0.0 Å for Hg and 0.5 Å for In", "note": "The lattice lengths are the unstrained crystal's, and the bare levels the strained film's.", "bare_work_function_eV": 4.07}, "fit": "3 cells of HgIn(11-20) on 3 of HoNiSb(110), with [1-100] along [001], in 83.5 Å² and 132 atoms; the film is strained by +2.6% and −1.3% in the plane and −0.9% along its normal", "values": {"electron_barrier_eV": 0.22, "hole_barrier_eV": 0.19, "work_of_separation_J_per_m2": 1.6, "shortest_distance_across_A": 2.55, "interface_dipole_eV": 0.38}, "standard_errors": {}, "definitions": {"electron_barrier_eV": "The substrate's conduction edge less the Fermi level.", "hole_barrier_eV": "The Fermi level less the substrate's valence edge.", "work_of_separation_J_per_m2": "The energy to part the interface into two relaxed slabs, with the film still strained.", "shortest_distance_across_A": "The shortest distance between an atom of the substrate and one of the film.", "interface_dipole_eV": "How far joining raises the film's levels against the substrate's, from where a common vacuum level puts them."}, "search": ["the learned potential PET-MAD, with D3's dispersion, relaxed 32 placings, and has a work of separation of 1.54 J/m² for this one", "HoNiSb ends, before relaxing and in one cell of its face, in HoNiSb, HoNiSb at 2.2 Å", "HgIn ends, before relaxing and in one cell of its face, in HgIn, HgIn at 1.8 Å", "the potential has no spin, and was given Y in place of Ho"], "other_endings": [], "bonding": "shortest distance across 2.55 Å (In–Ni, the film's atom first); contacts within 1.17 times their covalent radii and 0.7 Å of both atoms' shortest: In–Ni 3.6 per nm² at 2.55–2.71 Å, Hg–Ni 2.4 per nm² at 2.62–2.68 Å, Hg–Ho 7.2 per nm² at 3.01–3.24 Å, In–Sb 4.8 per nm² at 3.04–3.22 Å", "structure": {"cell_A": [[0.0, 6.273, 0.0], [-13.307, 0.0, 0.0], [0.0, 0.0, 48.0]], "symbols": "Ho Ni Sb Ho Ni Sb Ho Ni Sb Ho Ni Sb Ho Ni Sb Ho Ni Sb Ho Ni Sb Ho Ni Sb Ho Ni Sb Ho Ni Sb Ho Ni Sb Ho Ni Sb Ho Ni Sb Ho Ni Sb Ho Ni Sb Ho Ni Sb Ho Ni Sb Ho Ni Sb Ho Ni Sb Ho Ni Sb Ho Ni Sb Ho Ni Sb Ho Ni Sb Ho Ni Sb Ho Ni Sb Ho Ni Sb Ho Ni Sb Ho Ni Sb Ho Ni Sb Ho Ni Sb Hg In Hg In Hg In Hg In Hg In Hg In Hg In Hg In Hg In Hg In Hg In Hg In Hg In Hg In Hg In Hg In Hg In Hg In Hg In Hg In Hg In", "substrate_atoms": 90, "positions_from_the_learned_potential_A": [[-6.66, 3.19, 7.44], [-8.87, 1.5, 7.63], [-6.65, 0.06, 7.38], [-8.87, 6.27, 9.7], [-6.65, 4.68, 9.7], [-8.87, 3.15, 9.68], [-6.65, 3.14, 11.94], [-8.87, 1.57, 11.94], [-6.65, 0.0, 11.94], [-8.87, 0.0, 14.16], [-6.65, 4.7, 14.16], [-8.87, 3.14, 14.16], [-6.65, 3.14, 16.37], [-8.87, 1.57, 16.37], [-6.65, 0.0, 16.37], [-8.87, 0.0, 18.59], [-6.65, 4.7, 18.59], [-8.87, 3.14, 18.59], [-6.65, 3.14, 20.81], [-8.87, 1.57, 20.81], [-6.65, 0.0, 20.81], [-8.87, 6.26, 23.04], [-6.65, 4.71, 23.03], [-8.87, 3.12, 23.02], [-6.66, 3.14, 25.23], [-8.87, 1.54, 25.26], [-6.66, 6.27, 25.32], [-8.9, 0.1, 27.62], [-6.68, 4.65, 27.48], [-8.92, 3.2, 27.39], [-2.22, 3.19, 7.44], [-4.44, 1.5, 7.63], [-2.22, 0.06, 7.38], [-4.44, 6.27, 9.7], [-2.22, 4.68, 9.7], [-4.44, 3.15, 9.68], [-2.22, 3.14, 11.94], [-4.44, 1.57, 11.94], [-2.22, 0.0, 11.94], [-4.44, 0.0, 14.16], [-2.22, 4.7, 14.16], [-4.44, 3.14, 14.16], [-2.22, 3.14, 16.37], [-4.44, 1.57, 16.37], [-2.22, 0.0, 16.37], [-4.44, 0.0, 18.59], [-2.22, 4.7, 18.59], [-4.44, 3.14, 18.59], [-2.22, 3.14, 20.81], [-4.44, 1.57, 20.81], [-2.22, 0.0, 20.81], [-4.43, 6.27, 23.06], [-2.21, 4.71, 23.04], [-4.43, 3.13, 23.03], [-2.2, 3.15, 25.26], [-4.43, 1.55, 25.29], [-2.2, 0.02, 25.36], [-4.48, 0.11, 27.62], [-2.19, 4.69, 27.52], [-4.44, 3.23, 27.42], [-11.09, 3.19, 7.44], [-0.0, 1.5, 7.63], [-11.09, 0.06, 7.38], [-13.31, 6.27, 9.7], [-11.09, 4.68, 9.7], [-0.0, 3.15, 9.68], [-11.09, 3.14, 11.94], [0.0, 1.57, 11.94], [-11.09, 0.0, 11.94], [-13.31, 0.0, 14.16], [-11.09, 4.7, 14.16], [0.0, 3.14, 14.16], [-11.09, 3.14, 16.37], [0.0, 1.57, 16.37], [-11.09, 0.0, 16.37], [0.0, 0.0, 18.59], [-11.09, 4.7, 18.59], [-13.31, 3.14, 18.59], [-11.09, 3.14, 20.81], [-13.31, 1.57, 20.81], [-11.09, 0.0, 20.81], [-0.01, 0.0, 23.06], [-11.1, 4.71, 23.02], [-0.01, 3.13, 23.03], [-11.09, 3.13, 25.2], [-0.0, 1.54, 25.33], [-11.1, 0.0, 25.31], [-13.22, 0.1, 27.74], [-11.08, 4.71, 27.42], [-13.24, 3.23, 27.43], [-3.66, 0.39, 40.62], [-1.44, 4.57, 40.44], [-3.66, 3.53, 38.77], [-5.88, 5.62, 38.74], [-3.67, 0.4, 36.97], [-1.45, 4.58, 36.96], [-3.67, 3.53, 35.23], [-5.89, 5.62, 35.23], [-3.58, 0.28, 33.6], [-1.32, 4.31, 33.61], [-3.98, 4.23, 31.66], [-4.75, 1.34, 31.16], [-11.94, 1.91, 30.11], [-2.19, 3.03, 29.54], [-8.1, 4.57, 40.62], [-5.88, 2.48, 40.44], [-8.1, 1.44, 38.77], [-10.32, 3.52, 38.74], [-8.1, 4.58, 36.97], [-5.88, 2.49, 36.96], [-8.1, 1.44, 35.23], [-10.32, 3.53, 35.23], [-7.11, 5.81, 32.63], [-6.3, 2.9, 33.36], [-9.13, 1.12, 30.73], [-9.26, 3.64, 32.23], [-2.35, 6.18, 29.75], [-6.84, 2.95, 29.59], [-12.53, 2.48, 40.62], [-10.32, 0.39, 40.44], [-12.53, 5.62, 38.77], [-1.45, 1.43, 38.74], [-12.54, 2.49, 36.97], [-10.32, 0.4, 36.96], [-12.54, 5.62, 35.23], [-1.45, 1.44, 35.23], [-12.06, 2.36, 33.19], [-10.17, 0.08, 33.5], [-13.19, 5.23, 31.29], [-1.31, 1.58, 32.0], [-6.67, 5.92, 29.78], [-10.73, 4.93, 29.94]], "relaxed_positions_A": [[-6.66, 3.19, 7.44], [-8.87, 1.5, 7.63], [-6.65, 0.06, 7.38], [-8.87, 6.27, 9.7], [-6.65, 4.68, 9.7], [-8.87, 3.15, 9.68], [-6.65, 3.14, 11.94], [-8.87, 1.57, 11.94], [-6.65, 0.0, 11.94], [-8.87, 0.0, 14.16], [-6.65, 4.7, 14.16], [-8.87, 3.14, 14.16], [-6.65, 3.14, 16.37], [-8.87, 1.57, 16.37], [-6.65, 0.0, 16.37], [-8.87, 0.0, 18.59], [-6.65, 4.7, 18.59], [-8.87, 3.14, 18.59], [-6.65, 3.14, 20.81], [-8.87, 1.57, 20.81], [-6.65, 0.0, 20.81], [-8.87, 6.26, 23.03], [-6.65, 4.71, 23.02], [-8.87, 3.13, 23.0], [-6.66, 3.13, 25.21], [-8.87, 1.53, 25.22], [-6.66, 6.27, 25.28], [-8.9, 0.1, 27.55], [-6.68, 4.67, 27.43], [-8.92, 3.2, 27.35], [-2.22, 3.19, 7.44], [-4.44, 1.5, 7.63], [-2.22, 0.06, 7.38], [-4.44, 6.27, 9.7], [-2.22, 4.68, 9.7], [-4.44, 3.15, 9.68], [-2.22, 3.14, 11.94], [-4.44, 1.57, 11.94], [-2.22, 0.0, 11.94], [-4.44, 0.0, 14.16], [-2.22, 4.7, 14.16], [-4.44, 3.14, 14.16], [-2.22, 3.14, 16.37], [-4.44, 1.57, 16.37], [-2.22, 0.0, 16.37], [-4.44, 0.0, 18.59], [-2.22, 4.7, 18.59], [-4.44, 3.14, 18.59], [-2.22, 3.14, 20.81], [-4.44, 1.57, 20.81], [-2.22, 0.0, 20.81], [-4.43, 6.27, 23.05], [-2.21, 4.71, 23.03], [-4.43, 3.13, 23.02], [-2.21, 3.15, 25.23], [-4.43, 1.54, 25.25], [-2.2, 0.02, 25.32], [-4.48, 0.12, 27.56], [-2.19, 4.72, 27.45], [-4.45, 3.22, 27.38], [-11.09, 3.19, 7.44], [-0.0, 1.5, 7.63], [-11.09, 0.06, 7.38], [-13.31, 6.27, 9.7], [-11.09, 4.68, 9.7], [-0.0, 3.15, 9.68], [-11.09, 3.14, 11.94], [0.0, 1.57, 11.94], [-11.09, 0.0, 11.94], [-13.31, 0.0, 14.16], [-11.09, 4.7, 14.16], [0.0, 3.14, 14.16], [-11.09, 3.14, 16.37], [0.0, 1.57, 16.37], [-11.09, 0.0, 16.37], [0.0, 0.0, 18.59], [-11.09, 4.7, 18.59], [-13.31, 3.14, 18.59], [-11.09, 3.14, 20.81], [-13.31, 1.57, 20.81], [-11.09, 0.0, 20.81], [-0.0, -0.0, 23.05], [-11.1, 4.71, 23.01], [-0.01, 3.13, 23.01], [-11.08, 3.12, 25.18], [0.0, 1.54, 25.28], [-11.09, 0.0, 25.27], [-13.22, 0.1, 27.65], [-11.06, 4.72, 27.38], [-13.25, 3.24, 27.37], [-3.66, 0.36, 40.58], [-1.44, 4.54, 40.41], [-3.66, 3.5, 38.74], [-5.88, 5.59, 38.71], [-3.67, 0.37, 36.94], [-1.45, 4.55, 36.93], [-3.67, 3.5, 35.2], [-5.88, 5.59, 35.2], [-3.56, 0.21, 33.57], [-1.34, 4.29, 33.59], [-4.1, 4.28, 31.51], [-4.75, 1.28, 31.15], [-11.99, 1.88, 30.01], [-2.19, 3.08, 29.5], [-8.1, 4.54, 40.58], [-5.88, 2.45, 40.41], [-8.1, 1.41, 38.74], [-10.32, 3.49, 38.71], [-8.1, 4.55, 36.94], [-5.88, 2.46, 36.93], [-8.1, 1.41, 35.2], [-10.32, 3.5, 35.2], [-7.11, 5.86, 32.57], [-6.26, 2.91, 33.38], [-9.12, 1.22, 30.59], [-9.23, 3.68, 32.21], [-2.31, 6.24, 29.65], [-6.82, 2.97, 29.53], [-12.53, 2.45, 40.58], [-10.32, 0.36, 40.41], [-12.53, 5.59, 38.74], [-1.45, 1.4, 38.71], [-12.54, 2.46, 36.94], [-10.32, 0.37, 36.93], [-12.54, 5.59, 35.2], [-1.45, 1.41, 35.2], [-12.08, 2.37, 33.13], [-10.18, 0.11, 33.43], [-13.22, 5.12, 31.23], [-1.31, 1.52, 31.98], [-6.67, 5.95, 29.71], [-10.76, 5.02, 29.89]], "largest_force_eV_per_A": 0.028}, "notes_on_the_results": {"warnings": ["The joined cell has rearranged, moving an atom of In in HgIn by 2.3 Å, and another search could end elsewhere.", "Alone, the slab of HgIn has rearranged, moving an atom of Hg by 3.2 Å. Its bare levels are that slab's, and the work is measured against it.", "In the joined cell, through much of the slab of HgIn, some distances between neighbours have changed by about 0.5 Å beyond any strain, so it may no longer have the structure that is named."]}, "run_times": ["structure search with the learned potential PET-MAD and D3 (132 atoms): 314 s on 16 vCPUs (AMD EPYC).", "r²SCAN+rVV10 potentials and edges of a bulk crystal in our DFT code (3 atoms): 6 s on 16 vCPUs (AMD EPYC).", "HSE06 band edges of a bulk crystal in our DFT code (3 atoms): 23 s on 16 vCPUs (AMD EPYC).", "r²SCAN+rVV10 relaxation of a slab in our DFT code, 3 runs (42 to 132 atoms): 55 to 825 s each on 16 vCPUs (AMD EPYC, Intel Xeon).", "r²SCAN+rVV10 single point of a slab in our DFT code (132 atoms): 506 s on 60 vCPUs (AMD EPYC).", "r²SCAN+rVV10 single point of a slab in our DFT code, 2 runs (42 to 90 atoms): 94 to 293 s each on 16 vCPUs (AMD EPYC, Intel Xeon)."]}